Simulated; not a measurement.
{"title": "Diffusion of Ni through Ta₄N₅, as an interstitial", "series": ["Guests in Ta₄N₅, between the sites", "Ni in conducting nitrides, between the sites"], "method": "Plane-wave PAW DFT in our DFT code, in a neutral periodic cell of the ideal crystal, of fixed size, at 0 K, with no zero-point energy or spin–orbit coupling. The learned potentials PET-MAD-S 1.6 and PET-OMat-S 1.0 proposed starting structures, and give none of the values. r²SCAN relaxed them with quicker settings: a 2×2×2 k-mesh, a smearing of 0.2 eV, coarser grids, larger cores for a host's late metals, and plane waves that fade out around 390 eV. r²SCAN's energies are single points at those structures, on a 5×5×5 mesh (interpolated from a coarser one) with that cutoff at 510 eV and a search for lower electronic and magnetic states, and are extrapolated from a smearing of 0.1 eV to none. PBEsol, RPBE and optB86b-vdW gave single points on the coarse mesh, with spin only where r²SCAN has moments and with those structures stretched to each one's own lattice, and take r²SCAN's correction for the mesh. Tantalum has 13 valence electrons.", "search": "As the barrier was high, each potential led a search of its own. In the one that is kept, the potential found 31 forms and tried 156 paths between them. Over both, r²SCAN made 68 relaxations, screened the saddles that could matter by single points, and made 86 climbing-image elastic bands, from bent starts. No saddle's vibrations were calculated. The search lets the guest push out a host atom that stays near, but adds no other defect to the ideal crystal. This is diffusion through the perfect lattice, while in a real film grain boundaries are often much faster.", "definitions": "The migration barrier is the highest saddle of the lowest path found on which the guest can travel without end, over the defect's lowest form. The highest saddle over the guest's own element is the solution energy plus the barrier. The guest comes from face-centred cubic Ni, whose atoms' moments, in μB, are 0.7 in r²SCAN, 0.6 in PBEsol, 0.7 in RPBE and 0.6 in optB86b-vdW. A relaxation volume is by how much the defect would swell the crystal at a fixed shape (which the bulk modulus also assumes), and directions are on the conventional cell's three axes.", "known_errors": "Interstitials' barriers in compounds haven't been checked against measurements. In tests, a final mesh 1.6 times as dense moved 9 barriers by 0.01 eV on average (0.4% of their size, and 0.03 eV at most), and 21 vacancies' formation energies by 0.03 eV on average (1.4% of their size, and 0.13 eV at most). Cells of twice the size moved 14 barriers by 0.09 eV on average (3.0% of their size, and 0.39 eV at most), and 12 vacancies' formation energies by 0.07 eV on average (2.3% of their size, and 0.29 eV at most). VASP in our DFT code's place moved 7 barriers by 0.01 eV on average (0.3% of their size, and 0.02 eV at most), and 4 vacancies' formation energies by 0.01 eV on average (0.3% of their size, and 0.02 eV at most). The search can miss a lower path or form. Of 53 routes that a test searched again, twice as hard and with other potentials, 4 ended with a saddle or a resting form over 0.1 eV lower, and 2 with one that much higher, by up to 23% of the barrier. ", "host": {"name": "Ta₄N₅", "structure": "rock salt with ordered vacancies on a fifth of the metal sites", "space_group": "I4/m (87)", "r²SCAN lattice constants, Å": [6.864, 6.864, 4.267], "r²SCAN bulk modulus, GPa": 311, "supercell": "135 sites, at least 12.6 Å from their images", "formation energy, eV per atom": {"r²SCAN": -1.26, "PBEsol": -1.26, "RPBE": -0.89, "optB86b-vdW": -1.26}, "r²SCAN mean Bader charges, e": {"Ta": 2.19, "N": -1.75}, "r²SCAN chemical potentials, in eV from the pure elements'": {"Ta-rich": {"Ta": 0.0, "N": -2.27}, "N-rich (where Ta vacancies cost nothing)": {"Ta": -1.96, "N": -0.7}}}, "values": {"migration barrier, eV": {"r²SCAN": 4.83, "PBEsol": 5.41, "RPBE": 4.74, "optB86b-vdW": 5.16}, "solution energy, eV": {"r²SCAN": 2.18, "PBEsol": 1.86, "RPBE": 2.19, "optB86b-vdW": 1.89}, "highest saddle over the guest's own element, eV": {"r²SCAN": 7.01, "PBEsol": 7.27, "RPBE": 6.94, "optB86b-vdW": 7.05}, "directions": "That barrier is for travel along [0 0 1] or any equivalent.", "migration barrier in all three dimensions (an upper bound), eV": {"r²SCAN": 4.86, "PBEsol": 5.41, "RPBE": 4.76, "optB86b-vdW": 5.16}, "agreement": "r²SCAN, PBEsol, RPBE and optB86b-vdW put the migration barrier from 4.74 to 5.41 eV, a spread of 14% of r²SCAN's value."}, "rates": {"about": "Each is log₁₀ of a rate in s⁻¹, as ν exp(−E/kT) with that functional's energy. ν is 3.4 THz, the frequency in a sine-shaped well of the limiting hop's r²SCAN height, length and mass. That leaves out the entropy and the number of equivalent hops, which can add two or more decades, and an error of 0.1 eV is 0.75 decades at 400 °C.", "one interstitial's passages over the highest saddle": {"100 °C": {"r²SCAN": -52.7, "PBEsol": -60.6, "RPBE": -51.5, "optB86b-vdW": -57.2}, "400 °C": {"r²SCAN": -23.6, "PBEsol": -28.0, "RPBE": -23.0, "optB86b-vdW": -26.1}, "800 °C": {"r²SCAN": -10.2, "PBEsol": -12.9, "RPBE": -9.7, "optB86b-vdW": -11.7}}}, "the lowest form, in r²SCAN": {"form": "The guest lies off the sites, 1.61 Å from the nearest.", "guest's nearest atoms' distances, Å": {"N": [1.88, 2.08, 2.12]}, "guest's Bader charge, e": 0.43, "guest's Bader volume, Å³": 9.8, "guest's moment, μB": 0.0, "relaxation volume, Å³": 4.5, "atoms around the guest (x y z from it, Å)": "N 0.22 0.16 1.86; N -0.39 -1.96 -0.57; N -1.88 0.82 -0.57; N 2.38 -0.47 -0.56; Ta -0.51 -1.81 1.68; N 0.89 2.30 -0.57; Ta -1.72 0.92 1.67; N 0.25 0.18 -2.70; Ta 2.16 -0.55 1.63; Ta 0.96 2.10 1.63; Ta -2.51 -1.34 -0.57; Ta 1.76 -2.57 -0.57; N -2.56 -1.13 1.57; Ta -1.26 2.92 -0.56; Ta -0.48 -1.78 -2.74; Ta -1.71 0.90 -2.74; N 1.53 -2.62 1.57; Ta 2.98 1.68 -0.55"}, "the highest saddle, in r²SCAN": {"on a hop in which": "an atom of Ta moves 3.02 Å and the guest moves 2.13 Å", "guest's nearest atoms' distances, Å": {"N": [1.77, 1.79]}, "guest's Bader charge, e": 0.19, "guest's Bader volume, Å³": 11.2, "guest's moment, μB": 0.0, "relaxation volume, Å³": 15.4, "atoms around the guest (x y z from it, Å)": "N -0.21 -1.11 -1.37; N 0.51 1.42 0.97; Ta -1.73 -1.55 0.92; Ta -1.45 1.91 0.86; Ta 2.36 0.42 0.88; N 1.86 -1.65 0.88; Ta -2.29 -0.09 -1.31; Ta 1.92 -1.55 -1.19; N -2.65 0.23 0.93; N -1.73 1.94 -1.26; N 2.54 0.56 -1.29; N -0.31 -1.01 2.88; N -0.75 -3.24 0.85; Ta -0.35 -0.71 -3.38"}, "path": {"about": "Energies here are r²SCAN's with the quicker settings, over form A, which is the lowest with the final ones. These hops can be repeated without end, and each round advances the guest by 4.27 Å along [0 0 1] on average.", "forms": {"A": {"energy, eV": 0.0, "form": "The guest lies off the sites, 1.61 Å from the nearest."}, "B": {"energy, eV": 0.03, "form": "The guest lies off the sites, 1.77 Å from the nearest."}, "C": {"energy, eV": 0.68, "form": "The guest lies off the sites, 0.77 Å from the nearest. Empty or shared site: Ta (0.8 Å from the guest). An atom of Ta (3.6 Å from the guest) lies off the sites, 2.14 Å from an atom of N."}}, "hops": [{"from": "A", "to": "B", "in which": "the guest moves 0.72 Å", "top, eV": 0.03}, {"from": "B", "to": "C", "in which": "an atom of Ta moves 3.02 Å and the guest moves 2.13 Å", "top, eV": 4.62}, {"from": "C", "to": "C", "in which": "the guest moves 0.95 Å", "top, eV": 0.74}, {"from": "C", "to": "B", "in which": "an atom of Ta moves 3.02 Å and the guest moves 2.13 Å", "top, eV": 4.62}, {"from": "B", "to": "A", "in which": "the guest moves 0.72 Å", "top, eV": 0.03}]}, "run_times": ["r²SCAN relaxation of the perfect supercell, in our DFT code (135 atoms): 188 s on 16 vCPUs (AMD EPYC).", "r²SCAN single points at the full cutoff, on the fine mesh with a search for lower electronic states, and on the coarse mesh, in our DFT code, 6 runs (135 to 136 atoms): 647 to 2,104 s each on 16 vCPUs (AMD EPYC, AMD EPYC 9755, Intel Xeon).", "single points in PBEsol, RPBE, optB86b-vdW, in our DFT code, 2 runs (135 to 136 atoms): 196 to 1,465 s each on 8 vCPUs (AMD EPYC, AMD EPYC 9755).", "relaxations of a reference crystal or molecule in each functional, in our DFT code, 8 runs (1 to 9 atoms): 5 to 170 s each on 8 vCPUs (AMD EPYC).", "a search for forms and paths with the learned potential PET-MAD-S 1.6, which only proposes structures, 2 runs (136 atoms): 3,417 to 4,400 s each on 8 vCPUs (AMD EPYC).", "a stretch of the search for the lowest path, which is many r²SCAN relaxations and elastic bands, in our DFT code, 25 runs (136 atoms): 575 to 4,184 s each on 16 vCPUs (AMD EPYC, Intel Xeon).", "a search for forms and paths with the learned potential PET-OMat-S 1.0, which only proposes structures (136 atoms): 4,623 s on 8 vCPUs (AMD EPYC).", "single points in HSE06, in our DFT code (136 atoms): 64 s on one H100."]}